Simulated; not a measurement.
{"series": "Ta clusters on bare AlN(10-10)", "what_changes": "the number of atoms", "about": "These values are gathered from the members' own records, and the series may have further members that aren't given here. A pair of members is compared in the methods that have both. The methods disagree on it if two put it in opposite orders, each by more than any stated margin, and it's otherwise too close to tell if one is within that margin. Signs are counted likewise. A percentage is null where the mean size is within the margin. Agreement between methods doesn't show that they're right.", "quantities": [{"quantity": "binding of the last atom, against a lone adatom, in eV", "methods_and_checks": ["Slab DFT in our DFT code, on the lowest flat and heaped clusters that a search with learned potentials and DFT found. Each semilocal method relaxed those, and any hybrid's or VASP's values are single points. A positive binding is a gain. One that breaks or much stretches a bond of the slab counts as reacted, and is used only where no other was found, or where most clusters react. A cluster is heaped if an atom sits on top of others, or stands over 1.2 Å above one and clearly further from the slab, so an upright one counts. Any other is called flat, and can be tilted, puckered or even three-dimensional. Either may be a saddle. This method missed our own marks against measurements. In r²SCAN+rVV10, dimers' binding on metals had a median error of 47% (0.09 eV; always guessing the measured median gives 34%), too strong in 6 of 14, with the right sign in 10 of 11 changes over 0.1 eV. Lone atoms' binding, nearly all on metals, had a median error of 26% (0.53 eV; always guessing the measured median gives 15%), too strong in 21 of 26, with the right sign in 48 of 62 changes over 0.1 eV. Whether the flat cluster of six is the lower gave the observed wetting in 50 of 59 pairs, and wrongly said 'wets' in 9 and 'does not wet' in 0, while guessing that metals alone are wetted gets 50. No nitride, silica or passivated face was among these. The search can miss a form's lowest cluster, and the slab, its mesh or a sheet's cell can be too small. A search of twice the effort from another seed, on 25 random pairs whose surface mostly stays intact, ended over 0.1 eV lower for 8 of 129 structures and as much higher for 1 (by at most 1.2 eV, or 11% of that one's binding against free atoms). It found 6 forms that the first hadn't, and missed 3. With a denser mesh (and a metal one layer thicker) or a wider sheet, the binding per atom of 12 clusters of four against free atoms moved by at most 0.09 eV (2%). Heaped less flat moved by at most 0.11 eV (10% of its mean size), but for one case whose new search missed the lowest heap, by 2.0 eV."], "members": [{"member": "2 atoms", "note": "Its own record lists doubts.", "r²SCAN+rVV10": 1.21, "HSE06+D3(BJ)": 1.19}, {"member": "3 atoms", "note": "Its flat form's atoms differ in height by 1.0 Å, so that form isn't a level layer. Its own record lists doubts.", "r²SCAN+rVV10": 2.55}, {"member": "4 atoms", "note": "Its flat form's atoms differ in height by 1.1 Å, so that form isn't a level layer. Its own record lists doubts.", "r²SCAN+rVV10": 2.33}]}, {"quantity": "energy per atom over the bulk metal, in eV", "methods_and_checks": ["Slab DFT in our DFT code, on the lowest flat and heaped clusters that a search with learned potentials and DFT found. Each semilocal method relaxed those, and any hybrid's or VASP's values are single points. A positive binding is a gain. One that breaks or much stretches a bond of the slab counts as reacted, and is used only where no other was found, or where most clusters react. A cluster is heaped if an atom sits on top of others, or stands over 1.2 Å above one and clearly further from the slab, so an upright one counts. Any other is called flat, and can be tilted, puckered or even three-dimensional. Either may be a saddle. This method missed our own marks against measurements. In r²SCAN+rVV10, dimers' binding on metals had a median error of 47% (0.09 eV; always guessing the measured median gives 34%), too strong in 6 of 14, with the right sign in 10 of 11 changes over 0.1 eV. Lone atoms' binding, nearly all on metals, had a median error of 26% (0.53 eV; always guessing the measured median gives 15%), too strong in 21 of 26, with the right sign in 48 of 62 changes over 0.1 eV. Whether the flat cluster of six is the lower gave the observed wetting in 50 of 59 pairs, and wrongly said 'wets' in 9 and 'does not wet' in 0, while guessing that metals alone are wetted gets 50. No nitride, silica or passivated face was among these. The search can miss a form's lowest cluster, and the slab, its mesh or a sheet's cell can be too small. A search of twice the effort from another seed, on 25 random pairs whose surface mostly stays intact, ended over 0.1 eV lower for 8 of 129 structures and as much higher for 1 (by at most 1.2 eV, or 11% of that one's binding against free atoms). It found 6 forms that the first hadn't, and missed 3. With a denser mesh (and a metal one layer thicker) or a wider sheet, the binding per atom of 12 clusters of four against free atoms moved by at most 0.09 eV (2%). Heaped less flat moved by at most 0.11 eV (10% of its mean size), but for one case whose new search missed the lowest heap, by 2.0 eV."], "members": [{"member": "2 atoms", "note": "Its own record lists doubts.", "r²SCAN+rVV10": 3.06, "PBEsol": 3.06, "rev-vdW-DF2": 2.85}, {"member": "3 atoms", "note": "Its flat form's atoms differ in height by 1.0 Å, so that form isn't a level layer. Its own record lists doubts.", "r²SCAN+rVV10": 2.41, "PBEsol": 2.42, "rev-vdW-DF2": 2.33}, {"member": "4 atoms", "note": "Its flat form's atoms differ in height by 1.1 Å, so that form isn't a level layer. Its own record lists doubts.", "r²SCAN+rVV10": 2.14, "PBEsol": 2.17, "rev-vdW-DF2": 2.06}], "agreement": {"margin": 0.04, "all methods": {"on_each_member's_sign": {"agree": 3, "disagree": 0}, "on_each_pair's_order": {"agree": 3, "disagree": 0}}, "PBEsol against r²SCAN+rVV10": {"on_each_member's_sign": {"agree": 3, "disagree": 0}, "on_each_pair's_order": {"agree": 3, "disagree": 0}, "mean_difference": 0.0133, "mean_absolute_difference_as_percent_of_the_mean_size": 0.5, "mean_absolute_difference_in_changes_between_members_as_percent_of_their_mean_size": 3.3}, "rev-vdW-DF2 against r²SCAN+rVV10": {"on_each_member's_sign": {"agree": 3, "disagree": 0}, "on_each_pair's_order": {"agree": 3, "disagree": 0}, "mean_difference": -0.123, "mean_absolute_difference_as_percent_of_the_mean_size": 4.9, "mean_absolute_difference_in_changes_between_members_as_percent_of_their_mean_size": 14.1}}}, {"quantity": "heaped less flat, for the whole cluster (positive if flat is lower), in eV", "methods_and_checks": ["Slab DFT in our DFT code, on the lowest flat and heaped clusters that a search with learned potentials and DFT found. Each semilocal method relaxed those, and any hybrid's or VASP's values are single points. A positive binding is a gain. One that breaks or much stretches a bond of the slab counts as reacted, and is used only where no other was found, or where most clusters react. A cluster is heaped if an atom sits on top of others, or stands over 1.2 Å above one and clearly further from the slab, so an upright one counts. Any other is called flat, and can be tilted, puckered or even three-dimensional. Either may be a saddle. This method missed our own marks against measurements. In r²SCAN+rVV10, dimers' binding on metals had a median error of 47% (0.09 eV; always guessing the measured median gives 34%), too strong in 6 of 14, with the right sign in 10 of 11 changes over 0.1 eV. Lone atoms' binding, nearly all on metals, had a median error of 26% (0.53 eV; always guessing the measured median gives 15%), too strong in 21 of 26, with the right sign in 48 of 62 changes over 0.1 eV. Whether the flat cluster of six is the lower gave the observed wetting in 50 of 59 pairs, and wrongly said 'wets' in 9 and 'does not wet' in 0, while guessing that metals alone are wetted gets 50. No nitride, silica or passivated face was among these. The search can miss a form's lowest cluster, and the slab, its mesh or a sheet's cell can be too small. A search of twice the effort from another seed, on 25 random pairs whose surface mostly stays intact, ended over 0.1 eV lower for 8 of 129 structures and as much higher for 1 (by at most 1.2 eV, or 11% of that one's binding against free atoms). It found 6 forms that the first hadn't, and missed 3. With a denser mesh (and a metal one layer thicker) or a wider sheet, the binding per atom of 12 clusters of four against free atoms moved by at most 0.09 eV (2%). Heaped less flat moved by at most 0.11 eV (10% of its mean size), but for one case whose new search missed the lowest heap, by 2.0 eV."], "members": [{"member": "3 atoms", "note": "Its flat form's atoms differ in height by 1.0 Å, so that form isn't a level layer. Its own record lists doubts.", "r²SCAN+rVV10": 1.86, "PBEsol": 1.83, "rev-vdW-DF2": 1.59}, {"member": "4 atoms", "note": "Its flat form's atoms differ in height by 1.1 Å, so that form isn't a level layer. Its own record lists doubts.", "r²SCAN+rVV10": 1.09, "PBEsol": 0.92, "rev-vdW-DF2": 0.74, "HSE06+D3(BJ)": 1.28}], "agreement": {"margin": 0.05, "all methods": {"on_each_member's_sign": {"agree": 2, "disagree": 0}, "on_each_pair's_order": {"agree": 1, "disagree": 0}}, "PBEsol against r²SCAN+rVV10": {"on_each_member's_sign": {"agree": 2, "disagree": 0}, "on_each_pair's_order": {"agree": 1, "disagree": 0}, "mean_difference": -0.1, "mean_absolute_difference_as_percent_of_the_mean_size": 6.8, "mean_absolute_difference_in_changes_between_members_as_percent_of_their_mean_size": 18.2}, "rev-vdW-DF2 against r²SCAN+rVV10": {"on_each_member's_sign": {"agree": 2, "disagree": 0}, "on_each_pair's_order": {"agree": 1, "disagree": 0}, "mean_difference": -0.31, "mean_absolute_difference_as_percent_of_the_mean_size": 21.0, "mean_absolute_difference_in_changes_between_members_as_percent_of_their_mean_size": 10.4}}}]}